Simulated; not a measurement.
{"property": "nucleation of a metal on a surface: a small cluster, flat against heaped", "metal": "Pt", "atoms": 6, "substrate": "monolayer h-BN", "series": ["Pt clusters on monolayer h-BN, by the number of atoms", "Clusters of 6 atoms on monolayer h-BN, by the metal", "Clusters of 6 Pt atoms, by the substrate"], "slab": "It's one free-standing layer. Its cell has 50 atoms.", "method": "Plane-wave PAW DFT, with a dipole correction, a 2×2 k-mesh and 0.03 eV of Gaussian smearing, from which the energies are extrapolated to none. r²SCAN+rVV10 (cutoff 570 eV) chose the structures. PBEsol (510 eV) and rev-vdW-DF2 (510 eV) relaxed those again wherever they give a value, with no wider search. Each of these has its own lattice constant. HSE06+D3(BJ) (510 eV) gives single points on r²SCAN+rVV10's structures. In the DFT code each final energy had a search for lower electronic states with collinear spins, which doesn't try every magnetic order. There is no spin–orbit, zero-point or thermal term, and no vibrations were calculated. The free atom is in each method's lowest state, which needn't be the real atom's.", "search": "The learned potentials PET-MAD-S v1.6.0 and PET-OMat-S v1.0.0 (with D3) and a third one relaxed 490 random, grown and altered starts, and any that split or came within 4.3 Å of its periodic image was dropped. r²SCAN+rVV10 at 450 eV on a 1×1 k-mesh shifted off Γ began to relax 23 of their low structures, and went on with 6, of which 4 had the full settings. A potential also chose some of the relaxations' steps, but every structure here ends on DFT's own forces (at most 0.06 eV/Å, or 0.08 in the other relaxed methods).", "definitions": "A cluster is heaped if an atom sits on top of others, or stands over 1.2 Å above one and clearly further from the slab, so an upright one counts. Any other is called flat, and can be tilted, puckered or even three-dimensional. Either may be a saddle. One under which a bond of the slab has parted counts apart, as reacted. Reactions, alloying and defects weren't searched for. But for their difference, the energies are of the lower of flat and heaped, and a positive binding is a gain.", "known_errors": "This method missed our own marks against measurements. In r²SCAN+rVV10, dimers' binding on metals had a median error of 47% (0.09 eV; always guessing the measured median gives 34%), too strong in 6 of 14, with the right sign in 10 of 11 changes over 0.1 eV. Lone atoms' binding, nearly all on metals, had a median error of 26% (0.53 eV; always guessing the measured median gives 15%), too strong in 21 of 26, with the right sign in 48 of 62 changes over 0.1 eV. Whether the flat cluster of six is the lower gave the observed wetting in 50 of 59 pairs, and wrongly said 'wets' in 9 and 'does not wet' in 0, while guessing that metals alone are wetted gets 50. No nitride, silica or passivated face was among these. A search of twice the effort from another seed, on 25 random pairs of this sort, ended over 0.1 eV lower for 8 of 129 structures and as much higher for 1 (by at most 1.2 eV, or 11% of that one's binding against free atoms). It found 6 forms that the first hadn't, and missed 3. With a denser mesh (and a metal one layer thicker) or a wider sheet, the binding per atom of 12 clusters of four against free atoms moved by at most 0.09 eV (2%). Heaped less flat moved by at most 0.11 eV (10% of its mean size), but for one case whose new search missed the lowest heap, by 2.0 eV.", "doubts": ["Some of these results are doubtful; see the notes after them."], "note": "Its flat form's atoms differ in height by 1.2 Å, so that form isn't a level layer.", "energies_eV": {"heaped less flat, for the whole cluster (positive if flat is lower)": {"r²SCAN+rVV10": -1.6, "HSE06+D3(BJ)": -1.78}, "binding per atom, against lone adatoms": {"r²SCAN+rVV10": 2.08, "PBEsol": 2.03, "rev-vdW-DF2": 1.95, "HSE06+D3(BJ)": 1.78}, "binding of the last atom, against a lone adatom": {"r²SCAN+rVV10": 3.18, "PBEsol": 3.22, "rev-vdW-DF2": 2.98}, "energy per atom over the bulk metal": {"r²SCAN+rVV10": 2.33, "PBEsol": 2.28, "rev-vdW-DF2": 2.15}, "binding per atom, against free atoms": {"r²SCAN+rVV10": 3.78, "PBEsol": 4.13, "rev-vdW-DF2": 3.76, "HSE06+D3(BJ)": 3.27}, "binding against two clusters, of 4 and 2 atoms": {"r²SCAN+rVV10": 3.92, "PBEsol": 4.15, "rev-vdW-DF2": 3.88, "HSE06+D3(BJ)": 3.36}, "binding against two clusters, of 3 and 3 atoms": {"r²SCAN+rVV10": 3.84, "PBEsol": 3.84, "rev-vdW-DF2": 3.66}}, "agreement_on_the_sign": {"heaped less flat, for the whole cluster (positive if flat is lower)": "all 2 methods agree", "binding per atom, against lone adatoms": "all 4 methods agree"}, "changes_of_form": ["In PBEsol the flat cluster became heaped.", "In rev-vdW-DF2 the flat cluster became heaped."], "structures_in_r²SCAN+rVV10": {"surface_cell_ang": [[12.5, 0.0], [6.25, 10.82]], "flat": {"shape": "three-dimensional", "raised_atoms": 0, "distances_between_neighbours_ang": [2.43, 2.44, 2.44, 2.45, 2.47, 2.48, 2.59, 2.65, 2.68], "each_atom's_nearest_in_the_slab_ang": ["B 3.77", "B 3.60", "B 3.35", "B 3.45", "B 2.37, N 2.39", "B 2.36, N 2.41"], "heights_over_the_clean_slab's_highest_atom_but_H_ang": [3.45, 3.28, 3.07, 3.32, 2.33, 2.3], "largest_move_of_a_slab_atom_but_H_ang": 0.29, "bader_charge_e": -0.08, "atoms'_Hirshfeld_moments_muB": [0.6, 0.7, 0.9, 0.8, 0.5, 0.5], "moment_of_the_cell_muB": 4.0, "highest_filled_and_lowest_empty_level_on_the_mesh_from_the_vacuum_eV": [-5.69, -5.13], "binding_within_the_cluster_lifted_off_and_frozen_eV": 19.48, "binding_of_that_frozen_cluster_to_the_slab_eV": 1.62, "distance_to_its_periodic_image_ang": 8.2, "atoms_from_its_middle_ang": ["Pt -1.44 -0.27 0.49", "Pt 0.58 1.34 0.32", "Pt 1.01 -1.27 0.11", "Pt -1.71 2.16 0.36", "Pt -1.07 -2.40 -0.63", "Pt 2.63 0.44 -0.66"], "nearest_slab_atoms_ang": ["B 2.36 0.20 -2.99", "B -1.33 -1.92 -2.94", "N -1.34 -3.39 -2.78", "N 3.64 0.93 -2.79", "B -0.08 -4.12 -2.89", "N 1.14 0.94 -3.25", "N 2.40 -1.24 -3.17", "N -0.10 -1.23 -3.25", "N -2.61 -1.23 -3.03", "B 3.64 2.39 -2.83", "B 4.91 0.20 -2.84", "B -2.61 -4.12 -2.81", "B 1.15 -1.95 -3.17"]}, "heaped": {"shape": "planar", "raised_atoms": 3, "distances_between_neighbours_ang": [2.4, 2.4, 2.41, 2.45, 2.45, 2.51, 2.51], "each_atom's_nearest_in_the_slab_ang": ["N 4.60", "B 4.62", "N 2.19, B 2.44", "N 2.19", "N 2.19, B 2.44", "B 4.62"], "heights_over_the_clean_slab's_highest_atom_but_H_ang": [4.64, 4.69, 2.27, 2.26, 2.27, 4.69], "largest_move_of_a_slab_atom_but_H_ang": 0.14, "bader_charge_e": -0.15, "atoms'_Hirshfeld_moments_muB": [0.6, 0.5, 0.1, 0.2, 0.1, 0.5], "moment_of_the_cell_muB": 2.0, "highest_filled_and_lowest_empty_level_on_the_mesh_from_the_vacuum_eV": [-5.1, -4.42], "binding_within_the_cluster_lifted_off_and_frozen_eV": 19.33, "binding_of_that_frozen_cluster_to_the_slab_eV": 3.37, "distance_to_its_periodic_image_ang": 7.5, "atoms_from_its_middle_ang": ["Pt 0.00 0.13 1.17", "Pt -2.40 0.21 1.22", "Pt -2.51 -0.16 -1.20", "Pt 0.00 -0.24 -1.21", "Pt 2.51 -0.16 -1.20", "Pt 2.40 0.21 1.22"], "nearest_slab_atoms_ang": ["N 0.00 -0.44 -3.39", "N 2.51 -0.45 -3.37", "N -2.51 -0.45 -3.37", "B -2.50 1.03 -3.33", "B 2.50 1.03 -3.33", "B 0.00 1.04 -3.39", "B 1.26 -1.19 -3.38", "B -1.26 -1.19 -3.38", "B 3.77 -1.18 -3.38", "B -3.77 -1.18 -3.38", "N -3.76 1.73 -3.44", "N 3.76 1.73 -3.44", "N -1.25 1.74 -3.48", "N 1.25 1.74 -3.48", "N -5.00 -0.44 -3.39", "N 5.00 -0.44 -3.39"]}}, "states_in_HSE06+D3(BJ)": {"flat": {"moment_of_the_cell_muB": 4.0, "highest_filled_and_lowest_empty_level_on_the_mesh_from_the_vacuum_eV": [-6.02, -4.86]}, "heaped": {"moment_of_the_cell_muB": 2.0, "highest_filled_and_lowest_empty_level_on_the_mesh_from_the_vacuum_eV": [-5.63, -4.17]}, "clean slab": {"band_edges_from_the_vacuum_on_a_3x3_mesh_through_Gamma_eV": [-6.57, -0.9]}, "D3's_part_of_heaped_less_flat_which_can_jump_with_coordination_eV": 0.35}, "lone_adatom": {"binding_against_the_free_atom_eV": {"r²SCAN+rVV10": 1.71, "PBEsol": 2.1, "rev-vdW-DF2": 1.81, "HSE06+D3(BJ)": 1.49}, "in_r²SCAN+rVV10": {"each_atom's_nearest_in_the_slab_ang": ["N 2.00"], "heights_over_the_clean_slab's_highest_atom_but_H_ang": [2.13], "largest_move_of_a_slab_atom_but_H_ang": 0.16, "bader_charge_e": -0.1, "atoms'_Hirshfeld_moments_muB": [0.0], "moment_of_the_cell_muB": 0.0, "highest_filled_and_lowest_empty_level_on_the_mesh_from_the_vacuum_eV": [-5.32, -3.24]}}, "free_atom's_unpaired_electrons": {"r²SCAN+rVV10": 2.0, "PBEsol": 2.0, "rev-vdW-DF2": 2.0, "HSE06+D3(BJ)": 2.0}, "bulk_metal_cohesive_energy_eV": {"r²SCAN+rVV10": 6.11, "PBEsol": 6.41, "rev-vdW-DF2": 5.9}, "clean_slab_in_r²SCAN+rVV10": {"band_edges_from_the_vacuum_on_a_3x3_mesh_through_Gamma_eV": [-6.04, -0.84]}, "other_runs": "Those of the lone adatom, the clean slab and the other references are in this pair's record of two atoms, and each smaller cluster's in its own.", "notes_on_the_results": {"doubts": ["The program questioned the state or energy of the flat cluster in r²SCAN+rVV10 (unconfirmed_state), the free atom in PBEsol (fractionally_occupied_shell) and the free atom in rev-vdW-DF2 (fractionally_occupied_shell)."]}, "run_times": ["relaxations with a learned potential, and not DFT, 5 runs (56 atoms): 1 to 32 s each on one shared H100.", "search for a cluster's structures on the learned potential PET-MAD-S v1.6.0 (56 atoms): 373 s on 8 vCPUs (AMD EPYC).", "search for a cluster's structures on the learned potential PET-OMat-S v1.0.0 (56 atoms): 337 s on 8 vCPUs (AMD EPYC).", "r²SCAN+rVV10 points of a first look at a cluster, in the DFT code, 7 runs (56 atoms): 40 to 175 s each on 8 vCPUs (AMD EPYC, Intel Xeon).", "r²SCAN+rVV10 points of a first look at a cluster (first steps chosen on PET-OMat-S v1.0.0, corrected to them), in the DFT code, 9 runs (56 atoms): 47 to 268 s each on 8 vCPUs (AMD EPYC, AMD EPYC 9755, Intel Xeon).", "r²SCAN+rVV10 points of a first look at a cluster (first steps chosen on PET-MAD-S v1.6.0, corrected to them), in the DFT code, 7 runs (56 atoms): 63 to 107 s each on 8 vCPUs (AMD EPYC, AMD EPYC 9755, Intel Xeon).", "r²SCAN+rVV10 points that relax a cluster (first steps chosen on PET-OMat-S v1.0.0, corrected to them), in the DFT code, 3 runs (56 atoms): 181 to 310 s each on 8 vCPUs (AMD EPYC, Intel Xeon).", "r²SCAN+rVV10 points that relax a cluster (first steps chosen on PET-MAD-S v1.6.0, corrected to them), in the DFT code, 2 runs (56 atoms): 29 to 147 s each on 8 vCPUs (AMD EPYC).", "r²SCAN+rVV10 points that relax a cluster, in the DFT code (56 atoms): 37 s on 8 vCPUs (AMD EPYC).", "r²SCAN+rVV10 points that relax a cluster, with the search for lower states (first steps chosen on PET-OMat-S v1.0.0, corrected to them), in the DFT code, 2 runs (56 atoms): 998 to 1,210 s each on 16 vCPUs (Intel Xeon).", "r²SCAN+rVV10 points that relax a cluster, with the search for lower states (first steps chosen on PET-MAD-S v1.6.0, corrected to them), in the DFT code (56 atoms): 456 s on 16 vCPUs (Intel Xeon).", "r²SCAN+rVV10 points that relax a cluster, with the search for lower states, in the DFT code (56 atoms): 477 s on 16 vCPUs (Intel Xeon).", "PBEsol points that relax a cluster, with the search for lower states (first steps chosen on PET-OMat-S v1.0.0, corrected to them), in the DFT code (56 atoms): 259 s on 16 vCPUs (AMD EPYC).", "PBEsol points that relax a cluster, with the search for lower states, in the DFT code, 2 runs (56 atoms): 199 to 219 s each on 16 vCPUs (AMD EPYC, Intel Xeon).", "rev-vdW-DF2 points that relax a cluster, with the search for lower states (first steps chosen on PET-OMat-S v1.0.0, corrected to them), in the DFT code (56 atoms): 494 s on 16 vCPUs (AMD EPYC 9755).", "HSE06+D3(BJ) single point of a cluster on its slab, with the search for lower states, in the DFT code, 2 runs (56 atoms): 847 to 2,399 s each on 32 vCPUs (AMD EPYC 9755).", "r²SCAN+rVV10 single points of a cluster lifted off its slab, with the search for lower states, in the DFT code, 2 runs (6 atoms): 478 to 540 s each on 8 vCPUs (AMD EPYC 9755, Intel Xeon).", "PBEsol points that relax a cluster, with the search for lower states (first steps chosen on PET-MAD-S v1.6.0, corrected to them), in the DFT code (56 atoms): 98 s on 16 vCPUs (AMD EPYC).", "rev-vdW-DF2 points that relax a cluster, with the search for lower states (first steps chosen on PET-MAD-S v1.6.0, corrected to them), in the DFT code (56 atoms): 107 s on 16 vCPUs (AMD EPYC)."]}